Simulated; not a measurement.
{"title": "Ordered monolayers of R–PO(OH)₂ (R = benzyl) on bare rutile TiO₂(110)", "method": "Plane-wave PAW DFT in VASP 6.6.1, at 0 K with no vibrations. rev-vdW-DF2 relaxed the structures, and r²SCAN+rVV10, optB88-vdW and BEEF-vdW are single points on those. The three vdW-DFs use VASP's recommended PAW datasets at 500 eV, and r²SCAN+rVV10 harder ones at 600 eV. The single points have real-space projectors, a dipole correction and on a metal a finer mesh of k-points than the relaxations. Smearing is Gaussian, of 0.15 eV on a metal and otherwise 0.03, and energies are extrapolated to none. At each density, rigid molecules with extended chains were packed from random starts, the learned potential PET-MAD-S with D3 relaxed and varied the best of those, and DFT relaxed the lowest few. The free molecule is the lowest of up to four conformers, with its chain extended. A second search on the potential began from the lowest arrangements of the heads and their protons that it had found with ethyl tails.", "known_errors": "This kind of calculation missed our marks against measured monolayers, each of which was compared at its measured density, or else at the one with the lowest energy per molecule. For 33 layers the change of work function was off by 0.5 to 0.6 eV (69 to 87%, by the functional), mostly too negative, which is about as poor as guessing one value. Only 8 of those were measured from a clean face, and there rev-vdW-DF2 was off by 0.4 eV (56%). The tilts of 22 were off by 23° (109%), mostly too large. The thicknesses of 13 were off by 18%, and the densities of 18 by 19%, both mostly too small. The energies are unchecked. A second, harder search of 55 random layers found a packing over 0.1 eV lower for 3 of them, by up to 0.3 eV (16%). It moved their changes of work function, which depend strongly on the packing, by about 0.14 eV (12%) on average, and by up to 1.6 eV. Finer k-points moved 16 layers' energies by at most 0.02 eV (0.3% on average). The layer is a perfect crystal with at most three molecules in its cell, on a flat face. So small a cell can space the heads unevenly, which overstates a layer's crowding. A real layer has disordered chains, domains and pinholes, and may rebuild the face, as thiolates do on Cu, Ag and Au by binding adatoms. The search started from the stated form of the head, with acidic protons free to move, so another form may be lower. No barrier to forming the layer, or to its falling apart, was calculated. The energies leave out the entropy that a gas loses on binding, and any solvent, so they don't by themselves say which density forms. ", "face": {"name": "bare rutile TiO₂(110)", "made": "The slab was cut from the bulk crystal, with 3 trilayers, of which the lowest is held. Its back has split water, which stands in for the crystal below. It keeps the lattice constants of r²SCAN+rVV10, and was relaxed again in each layer's own cell.", "caveat": "Binding on this face swings with the number of layers. On the bare slab, split water is bound about 0.1 eV (8%) more strongly than the mean for six and seven layers, and NH₃ within 2% of it. The slab's highest filled level lies in its lower half, about 0.3 eV inside the upper half's gap."}, "molecule": {"formula": "C₇H₉O₃P", "smiles": "OP(=O)(O)Cc1ccccc1", "R": "benzyl"}, "equation": "R–PO(OH)₂ → RPO₃H* + H*", "notation": "* marks what is on the face, and a negative energy is downhill from the clean face and the gas. The H* is on one of the face's anions. A tilt is from the face's normal, and the thickness runs from the clean face's highest atom to each molecule's highest, both other than H, and is averaged over the cell's molecules. The change of work function is that of the vacuum level over the face, against that under the slab. It leaves out band bending.", "layers": [{"molecules_per_nm²": 5.23, "area_per_molecule_Å²": 19.1, "molecules_in_the_cell": 2, "k_points": "3×3", "energy_of_the_equation_per_molecule_eV": {"rev-vdW-DF2": -2.05, "r²SCAN+rVV10": -2.27, "optB88-vdW": -2.36, "BEEF-vdW": -1.21}, "energy_per_area_in_rev-vdW-DF2_eV_per_nm²": -10.7, "change_of_work_function_eV": {"rev-vdW-DF2": -1.51, "r²SCAN+rVV10": -1.5, "optB88-vdW": -1.52, "BEEF-vdW": -1.46}, "tilt_of_each_tail_degrees": [11, 19], "thickness_Å": 8.0, "each_molecule's_bonds_to_the_face_Å": ["O–Ti 1.94, O–Ti 2.13", "none"], "packings_relaxed_with_the_potential": 476, "DFT's_other_packings_above_it_eV_per_molecule": [0.02, 0.18], "notes_on_the_results": {"doubts": ["Not every molecule has a bond to the face, going by distances.", "Protons moved as it relaxed. In each cell the molecules have given 1 to the face, where by the equation they give 2. The values are of the relaxed structure."]}}, {"molecules_per_nm²": 3.49, "area_per_molecule_Å²": 28.7, "molecules_in_the_cell": 2, "k_points": "2×3", "energy_of_the_equation_per_molecule_eV": {"rev-vdW-DF2": -2.64, "r²SCAN+rVV10": -2.92, "optB88-vdW": -2.96, "BEEF-vdW": -1.93}, "energy_per_area_in_rev-vdW-DF2_eV_per_nm²": -9.2, "change_of_work_function_eV": {"rev-vdW-DF2": -1.5, "r²SCAN+rVV10": -1.52, "optB88-vdW": -1.5, "BEEF-vdW": -1.44}, "tilt_of_each_tail_degrees": [38, 58], "thickness_Å": 6.2, "each_molecule's_bonds_to_the_face_Å": ["O–Ti 2.08, O–Ti 2.15", "O–Ti 2.01"], "packings_relaxed_with_the_potential": 480, "DFT's_other_packings_above_it_eV_per_molecule": [0.07, 0.14, 0.25], "notes_on_the_results": {"doubts": ["Protons moved as it relaxed. In each cell the molecules have given 1 to the face, where by the equation they give 2. The values are of the relaxed structure."]}}, {"molecules_per_nm²": 2.61, "area_per_molecule_Å²": 38.3, "molecules_in_the_cell": 1, "k_points": "3×3", "energy_of_the_equation_per_molecule_eV": {"rev-vdW-DF2": -2.85, "r²SCAN+rVV10": -3.16, "optB88-vdW": -3.13, "BEEF-vdW": -2.17}, "energy_per_area_in_rev-vdW-DF2_eV_per_nm²": -7.4, "change_of_work_function_eV": {"rev-vdW-DF2": -1.23, "r²SCAN+rVV10": -1.23, "optB88-vdW": -1.23, "BEEF-vdW": -1.16}, "tilt_of_each_tail_degrees": [56], "thickness_Å": 5.6, "each_molecule's_bonds_to_the_face_Å": ["O–Ti 1.99, O–Ti 2.08"], "packings_relaxed_with_the_potential": 240, "DFT's_other_packings_above_it_eV_per_molecule": [0.0, 0.06]}], "between_the_densities": {"molecules_per_nm²_with_the_lowest_energy_per_molecule": {"rev-vdW-DF2": 2.61, "r²SCAN+rVV10": 2.61, "optB88-vdW": 2.61, "BEEF-vdW": 2.61}, "one_density_is_within_0.05_eV_of_the_lowest_in_every_method": true, "energy_of_each_added_molecule_eV": {"from 2.61 to 3.49 per nm²": {"rev-vdW-DF2": -2.0, "r²SCAN+rVV10": -2.2, "optB88-vdW": -2.4, "BEEF-vdW": -1.2}, "from 3.49 to 5.23 per nm²": {"rev-vdW-DF2": -0.8, "r²SCAN+rVV10": -1.0, "optB88-vdW": -1.2, "BEEF-vdW": 0.2}}, "note": "An added molecule's energy is a small difference between two layers, which magnifies their errors several times."}, "structure_of_one_layer": {"molecules_per_nm²": 3.49, "cell_Å": [[7.142, 5.23, 0.0], [-3.83, 5.23, 0.0], [0.0, 0.0, 36.0]], "atoms_Å": ["O 3.42 10.30 1.39 held", "H -3.14 5.73 1.00 held", "O -1.92 2.62 2.00 held", "H 4.75 8.48 1.43 held", "Ti 0.00 0.00 3.27 held", "Ti -0.72 3.49 3.27 held", "O 0.44 1.90 3.27 held", "O -1.89 5.08 3.27 held", "O -1.92 2.62 4.54 held", "O -3.81 5.21 5.31", "Ti -1.89 2.60 6.62", "Ti -2.61 6.09 6.51", "O -1.45 4.50 6.58", "O 0.05 2.44 6.53", "O -3.81 5.21 7.85", "O -1.88 2.55 8.53", "Ti -3.77 5.15 9.75", "Ti -0.60 3.51 9.83", "O 0.41 1.82 9.87", "O -1.82 5.05 9.74", "O -1.90 2.64 11.21", "O -1.35 6.81 1.39 held", "H -0.76 7.48 1.00 held", "O 0.47 4.36 2.00 held", "H -0.01 5.00 1.43 held", "Ti 2.38 1.74 3.27 held", "Ti 1.66 5.23 3.27 held", "O 2.82 3.64 3.27 held", "O 0.49 6.82 3.27 held", "O 0.47 4.36 4.54 held", "O -1.41 6.95 5.31", "Ti 0.49 4.34 6.60", "Ti -0.22 7.84 6.58", "O 0.92 6.24 6.58", "O 2.43 4.19 6.52", "O -1.46 7.00 7.87", "O 0.55 4.31 8.53", "Ti -1.43 6.95 9.78", "Ti 1.70 5.19 10.04", "O 2.88 3.60 9.94", "O 0.50 6.78 9.87", "O 0.48 4.32 11.09", "O 1.03 8.56 1.39 held", "H 1.62 9.22 1.00 held", "O 2.85 6.10 2.00 held", "H 2.37 6.74 1.43 held", "Ti 4.76 3.49 3.27 held", "Ti 4.04 6.97 3.27 held", "O 5.20 5.38 3.27 held", "O 2.87 8.56 3.27 held", "O 2.85 6.10 4.54 held", "O 0.95 8.69 5.32", "Ti 2.87 6.08 6.58", "Ti 2.14 9.56 6.55", "O 3.30 7.98 6.56", "O 4.81 5.93 6.53", "O 0.95 8.71 7.90", "O 2.90 6.05 8.54", "Ti 0.99 8.64 9.87", "Ti 4.06 6.86 9.78", "O 5.27 5.35 9.95", "O 2.92 8.51 9.82", "O 2.91 6.11 11.10", "O 2.15 1.64 11.84", "P 1.06 0.87 12.65", "O -0.05 1.87 13.16", "O 0.41 -0.27 11.86", "C 1.99 0.32 14.10", "C 1.30 -0.37 15.24", "C 1.49 -1.75 15.45", "C 0.93 -2.38 16.56", "C 0.19 -1.64 17.48", "C -0.01 -0.27 17.28", "C 0.54 0.36 16.17", "H -2.44 3.36 11.63", "H 2.48 1.24 14.46", "H 2.79 -0.30 13.67", "H 2.09 -2.33 14.74", "H 1.08 -3.45 16.70", "H -0.25 -2.14 18.35", "H -0.59 0.31 18.00", "H 0.40 1.43 16.01", "O 4.35 5.59 13.12", "P 4.33 4.02 13.14", "O 2.84 3.59 13.36", "O 4.89 3.37 11.88", "C 5.30 3.60 14.59", "C 4.88 2.37 15.34", "C 4.08 2.48 16.49", "C 3.75 1.36 17.24", "C 4.20 0.09 16.85", "C 4.97 -0.03 15.69", "C 5.31 1.10 14.94", "H -0.77 2.08 12.48", "H 5.26 4.49 15.25", "H 6.34 3.51 14.24", "H 3.73 3.47 16.80", "H 3.12 1.46 18.13", "H 3.93 -0.79 17.43", "H 5.32 -1.01 15.35", "H 5.92 0.99 14.04", "H 2.53 2.87 12.69", "H 3.76 5.93 12.34"]}, "run_times": ["rev-vdW-DF2 relaxation of a molecule in VASP, with the learned potential PET-MAD-S choosing the steps, 4 runs (20 atoms): 367 to 584 s each on 32 vCPUs (AMD EPYC).", "single points of a molecule in VASP, in rev-vdW-DF2, optB88-vdW, BEEF-vdW (20 atoms): 721 s on 32 vCPUs (AMD EPYC).", "single points of a molecule in VASP, in r²SCAN+rVV10 (20 atoms): 303 s on 32 vCPUs (AMD EPYC).", "search over packings with the learned potential PET-MAD-S and D3, 20 runs (68 to 103 atoms): 664 to 1,738 s each on 32 vCPUs (AMD EPYC, Intel Xeon).", "rev-vdW-DF2 relaxation in VASP, with the learned potential PET-MAD-S choosing the steps, 13 runs (62 to 103 atoms): 396 to 1,292 s each on 32 vCPUs (AMD EPYC, Intel Xeon).", "rev-vdW-DF2 relaxation in VASP, with the learned potential PET-MAD-S choosing the steps, 4 runs (42 atoms): 666 to 1,037 s each on 16 vCPUs (AMD EPYC, Intel Xeon).", "single points in VASP, in rev-vdW-DF2, optB88-vdW, BEEF-vdW, 4 runs (62 to 103 atoms): 343 to 723 s each on 32 vCPUs (AMD EPYC, Intel Xeon).", "single points in VASP, in r²SCAN+rVV10, 6 runs (42 to 103 atoms): 685 to 1,484 s each on 32 vCPUs (AMD EPYC).", "single points in VASP, in rev-vdW-DF2, with spin, 3 runs (62 to 103 atoms): 354 to 623 s each on 32 vCPUs (AMD EPYC).", "single points in VASP, in rev-vdW-DF2, optB88-vdW, BEEF-vdW, 2 runs (42 atoms): 516 to 570 s each on 16 vCPUs (AMD EPYC).", "search over packings with the learned potential PET-MAD-S and D3, 10 runs (55 to 62 atoms): 195 to 640 s each on 16 vCPUs (AMD EPYC, Intel Xeon)."]}